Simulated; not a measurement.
{"material": "amorphous Al₄₈Ta₂₈Si₂₄ oxide", "family": "silicate, aluminate and oxynitride glasses", "design": {"Al": 48, "Mg": 0, "Sr": 0, "La": 0, "Y": 0, "Sc": 0, "Ta": 28, "Ti": 0, "nitrogen": 0}, "nominal_atomic_percent": {"Al": 16.55, "Ta": 9.65, "Si": 8.28, "O": 65.52}, "method": "One small cell of this glass, which a learned potential quenched from the melt. r²SCAN in the DFT code relaxed the atoms without spin, in a cell whose volume the potential had set, and HSE06 was run on the result. A gap lies between a cell's highest filled and lowest empty levels at Γ, so tail and defect states count. The formation energy is from the elements' crystals and O₂ and N₂ molecules, with no correction. The quench is many orders of magnitude faster than any real melt's, and the glass has no hydrogen or pores, so a deposited film may be denser or lighter. This composition may crystallise or unmix when it is really melted.", "check_against_measurements": "None of these values has been checked against measurements.", "atoms_in_the_cell": {"Al": 12, "O": 52, "Si": 7, "Ta": 8}, "shows_crystalline_order": false, "formation_energy_ev_per_atom": -2.981, "r2scan_gap_ev": 3.918, "hse06_gap_ev": 5.112, "relaxation": {"converged": true, "steps": 8, "energy_change_ev": -0.217, "largest_force_left_ev_per_angstrom": 0.052}, "structure_from_the_learned_potential": {"cubic_cell_side_angstrom": 10.387, "positions_angstrom": {"Al": [[6.775, 9.699, 6.171], [9.269, 2.874, 2.485], [4.097, 6.309, 9.398], [6.371, 9.639, 1.099], [1.903, 5.39, 7.251], [1.622, 9.769, 0.262], [7.549, 7.219, 0.856], [8.553, 1.605, 5.259], [4.081, 1.273, 0.024], [7.821, 4.013, 0.331], [5.636, 2.198, 5.35], [1.778, 2.015, 1.838]], "O": [[2.56, 6.133, 8.67], [8.019, 5.72, 7.103], [5.272, 5.347, 8.525], [4.061, 1.757, 5.794], [7.342, 5.563, 0.778], [9.705, 6.416, 5.085], [6.138, 0.411, 2.335], [2.584, 0.731, 0.796], [9.127, 4.185, 3.641], [6.919, 1.048, 5.744], [0.073, 0.042, 10.305], [9.163, 0.073, 7.916], [5.626, 2.606, 3.554], [3.732, 1.773, 8.779], [4.22, 4.627, 2.69], [4.368, 7.952, 8.638], [0.522, 5.696, 10.378], [7.891, 3.775, 8.979], [7.69, 10.352, 0.161], [9.562, 6.548, 2.597], [1.957, 6.08, 2.329], [2.383, 3.702, 6.98], [6.201, 9.658, 7.796], [2.989, 2.311, 3.057], [6.532, 8.15, 10.042], [0.223, 1.837, 2.478], [9.084, 7.833, 8.537], [1.413, 8.575, 1.5], [5.012, 10.093, 10.24], [3.207, 9.838, 6.932], [0.116, 5.581, 7.341], [9.005, 2.937, 6.321], [5.464, 6.564, 5.707], [9.17, 7.977, 0.631], [1.79, 3.37, 0.686], [8.068, 8.466, 6.059], [9.532, 3.744, 0.874], [1.116, 1.057, 7.174], [7.347, 6.184, 3.941], [6.045, 3.694, 6.134], [4.748, 2.5, 1.077], [4.074, 6.362, 0.701], [8.128, 1.795, 3.566], [0.501, 8.787, 6.754], [1.861, 8.831, 9.214], [4.267, 7.116, 3.196], [7.442, 2.756, 1.508], [2.339, 6.854, 6.311], [6.702, 8.166, 2.154], [9.708, 0.359, 5.381], [0.224, 3.515, 8.908], [5.852, 9.103, 4.8]], "Si": [[10.352, 10.381, 6.788], [0.521, 4.053, 0.031], [5.532, 9.013, 9.065], [4.291, 3.039, 2.532], [6.792, 1.809, 2.621], [3.578, 6.029, 2.176], [8.919, 5.741, 3.843]], "Ta": [[9.037, 9.519, 9.625], [9.23, 4.103, 7.711], [2.566, 8.288, 7.563], [5.93, 7.495, 3.943], [2.839, 1.874, 7.165], [0.519, 6.969, 1.392], [9.395, 7.367, 6.721], [6.149, 5.346, 6.905]]}}, "structure_relaxed_by_dft": {"cubic_cell_side_angstrom": 10.387, "positions_angstrom": {"Al": [[6.804, 9.674, 6.171], [9.263, 2.868, 2.466], [4.115, 6.264, 9.393], [6.377, 9.63, 1.088], [1.935, 5.372, 7.259], [1.562, 9.766, 0.282], [7.556, 7.208, 0.839], [8.566, 1.624, 5.268], [4.042, 1.257, 0.01], [7.844, 4.029, 0.318], [5.62, 2.187, 5.351], [1.737, 2.021, 1.842]], "O": [[2.594, 5.966, 8.729], [8.051, 5.691, 7.09], [5.357, 5.408, 8.489], [4.058, 1.702, 5.785], [7.303, 5.561, 0.749], [9.679, 6.389, 5.102], [6.151, 0.403, 2.333], [2.54, 0.737, 0.783], [9.136, 4.186, 3.618], [6.929, 1.043, 5.757], [0.011, 0.053, 10.332], [9.16, 0.057, 7.931], [5.596, 2.581, 3.536], [3.705, 1.778, 8.768], [4.245, 4.624, 2.639], [4.324, 7.945, 8.643], [0.512, 5.733, 10.385], [7.924, 3.781, 8.965], [7.671, 0.015, 0.159], [9.556, 6.56, 2.61], [2.001, 6.09, 2.27], [2.392, 3.675, 6.936], [6.183, 9.609, 7.783], [2.958, 2.33, 3.046], [6.535, 8.179, 10.052], [0.189, 1.797, 2.466], [9.008, 7.832, 8.503], [1.355, 8.611, 1.546], [4.995, 10.082, 10.236], [3.151, 9.881, 6.974], [0.14, 5.609, 7.376], [9.059, 2.944, 6.33], [5.507, 6.611, 5.736], [9.17, 7.99, 0.602], [1.786, 3.402, 0.72], [8.116, 8.466, 6.037], [9.545, 3.775, 0.871], [1.099, 1.074, 7.188], [7.342, 6.159, 3.916], [6.033, 3.696, 6.098], [4.731, 2.472, 1.062], [4.154, 6.413, 0.701], [8.115, 1.816, 3.58], [0.515, 8.809, 6.774], [1.795, 8.78, 9.253], [4.284, 7.116, 3.209], [7.457, 2.756, 1.498], [2.372, 6.866, 6.372], [6.708, 8.154, 2.159], [9.708, 0.367, 5.387], [0.253, 3.525, 8.914], [5.862, 9.094, 4.79]], "Si": [[10.331, 0.012, 6.806], [0.539, 4.093, 0.037], [5.508, 8.989, 9.063], [4.263, 3.027, 2.51], [6.791, 1.807, 2.618], [3.62, 6.038, 2.153], [8.922, 5.733, 3.853]], "Ta": [[8.998, 9.514, 9.646], [9.276, 4.113, 7.722], [2.544, 8.318, 7.596], [5.955, 7.486, 3.936], [2.829, 1.857, 7.15], [0.516, 6.98, 1.422], [9.45, 7.388, 6.746], [6.196, 5.35, 6.866]]}}, "run_times": ["a learned potential's quench at 7 K/ps in LAMMPS, 4 melts to a run, 4 runs (397 to 403 atoms): 3,357 to 3,594 s each on 4 vCPUs (AMD EPYC).", "a learned potential's quench of 6 small cells in LAMMPS (78 atoms): 270 s on 4 vCPUs (AMD EPYC).", "r²SCAN relaxation, 6 runs (78 to 84 atoms): 20 to 110 s each on 16 vCPUs (AMD EPYC).", "r²SCAN single point, 6 runs (78 to 84 atoms): 7 to 10 s each on 16 vCPUs (AMD EPYC).", "HSE06 single point, 6 runs (78 to 84 atoms): 13 to 26 s each on 16 vCPUs (AMD EPYC)."]}